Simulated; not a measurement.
{"material": "Pnnm FeAs₂(101) on Pbam PbZrO₃(001)", "family": "junctions of semiconductors and insulators", "design": {"substrate": "PbZrO3", "film": "FeAs2", "fit": 1}, "method": "One abrupt interface between two stoichiometric slabs in vacuum, at 0 K, with the film strained to the substrate. Indices are on the axes of each space group's standard setting. Each crystal was relaxed beforehand in r²SCAN+rVV10 in VASP. The learned potential PET-MAD ranked its faces and endings, and with D3 chose the arrangement, and but for magnetic metals and some other magnets set the film's thinning and inner displacements and each slab's far face, which DFT holds as they are. r²SCAN+rVV10 in our DFT code (PAW, 480 eV, dipole correction) relaxed up to 6 Å on each side of the interface, and the same atoms of each slab alone, for up to three pairs of endings. The values are those of the pair with the highest work of separation less the cost of its two cuts, which is the potential's less what the bare slabs gain in DFT. Band edges are those of the unstrained bulk crystals in HSE06, plus any spin–orbit shift from r²SCAN in VASP, lined up by the atoms' potentials in each slab's middle, and followed to the interface along any field there.", "check_against_measurements": {"summary": "The valence offsets were compared with published measurements on 103 pairs, whatever face was measured, and the conduction offsets on 40, many of them derived from measured gaps. They were 0.91 and 0.93 eV off (root mean square). Half of the valence offsets were within 0.38 eV, but 19 missed by over 1 eV, and the worst by 3.9 eV. Sorted afterwards, those with a face that is said to be made neutral by a partly filled plane, or with a warning of a field, did no better than predicting no change, and those with a gap of over 6 eV were about 1.2 eV off. The work and the dipole are unchecked. About a fifth of the library was added after this comparison: most of its magnets, ordered alloys and semimetals, every crystal of over 24 atoms, and those with Pr, Nd or a noble gas.", "properties": {"valence offset": {"bar": "missed, with a mean error in a change of 0.92 eV, against a bar of 0.35 and 1.76 for predicting no change", "least_change_taken_as_resolved": "0.95 eV"}, "conduction offset": {"bar": "missed, with a mean error in a change of 0.70 eV, against a bar of 0.35 and 1.42 for predicting no change", "least_change_taken_as_resolved": "0.95 eV"}}}, "warnings": ["FeAs₂ is taken to have no magnetic order, and so has no spin here, whether or not r²SCAN would give it a moment.", "Only those faces of PbZrO₃ that have small cells were tried, so it may have one of lower energy.", "Nothing tests how far the two crystals would react in time, or whether this interface could be grown. Other faces, endings or oxygen contents can give very different values."], "caution": "Some of these results are doubtful; see the notes after them.", "substrate": {"formula": "PbZrO3", "space_group": "Pbam", "lattice_lengths_A": [5.88, 11.804, 8.193], "face": "(001)", "cells_in_the_ending": 1, "outer_planes_before_relaxing": "O₄, Zr₄O₄ at 0.5 Å, Pb₄O₄ at 2.4 Å", "on_the_relaxed_bare_face": "each element's outermost atom lies at a depth of 0.0 Å for O, 0.4 Å for Zr and 2.2 Å for Pb", "hse06_gap_eV": 3.53, "r2scan_rvv10_gap_without_spin_orbit_coupling_eV": 3.12, "spin_orbit_coupling_included": true, "bare_ionisation_energy_eV": 5.81, "bare_electron_affinity_eV": 2.28}, "film": {"formula": "FeAs2", "space_group": "Pnnm", "lattice_lengths_A": [5.241, 5.952, 2.864], "face": "(101)", "cells_in_the_ending": 1, "outer_planes_before_relaxing": "As₂, Fe₂ at 0.4 Å, As₂ at 0.9 Å, As₂ at 2.5 Å", "on_the_relaxed_bare_face": "each element's outermost atom lies at a depth of 0.0 Å for As and 0.5 Å for Fe", "note": "The lattice lengths are the unstrained crystal's, and the bare levels the strained film's.", "hse06_gap_eV": 1.32, "r2scan_rvv10_gap_without_spin_orbit_coupling_eV": 0.52, "spin_orbit_coupling_included": true, "bare_ionisation_energy_eV": 5.38, "bare_electron_affinity_eV": 4.06}, "fit": "2 cells of FeAs₂(101) on 1 of PbZrO₃(001), with [010] along [100], in 69.4 Å² and 228 atoms; the film is strained by −1.2% and −1.2% in the plane and +0.4% along its normal", "values": {"valence_offset_eV": 1.82, "conduction_offset_eV": -0.39, "work_of_separation_J_per_m2": 1.17, "shortest_distance_across_A": 1.93, "interface_dipole_eV": 1.39, "alignment": "straddling (type I), with the lower conduction edge in FeAs₂ and the higher valence edge in FeAs₂"}, "standard_errors": {"interface_dipole_eV": 0.02}, "definitions": {"valence_offset_eV": "The film's valence edge less the substrate's.", "conduction_offset_eV": "The film's conduction edge less the substrate's.", "work_of_separation_J_per_m2": "The energy to part the interface into two relaxed slabs, with the film still strained.", "shortest_distance_across_A": "The shortest distance between an atom of the substrate and one of the film.", "interface_dipole_eV": "How far joining raises the film's levels against the substrate's, from where a common vacuum level puts them.", "standard_errors": "Rough allowances for tied endings, a field in a slab, charge in r²SCAN's bands or a semimetal's gap on the k-mesh. They aren't statistical, and leave out the method's own error."}, "search": ["the learned potential PET-MAD, with D3's dispersion, relaxed 30 placings of 3 pairs of endings, and has a work of separation of 1.23 J/m² for this one", "PbZrO₃ ends, before relaxing and in one cell of its face, in O₄, Zr₄O₄ at 0.5 Å, Pb₄O₄ at 2.4 Å", "FeAs₂ ends, before relaxing and in one cell of its face, in As₂, Fe₂ at 0.4 Å, As₂ at 0.9 Å, As₂ at 2.5 Å"], "other_endings": ["in the same DFT with PbZrO₃ ending in Zr₄O₄, O₄ at 0.5 Å, Pb₄O₄ at 2.3 Å, which ranks 0.00 J/m² behind: valence offset +1.82 eV, conduction offset −0.39 eV, dipole +1.43 eV and work of separation 1.17 J/m², with a bare ionisation energy of 5.78 eV for PbZrO₃ and As–O nearest across (its joined cell's furthest atom, of O, moved 0.55 Å; less sure, for a field in a slab, next to no gap in the joined cell and states deep in a bare slab's gap)", "in the same DFT with PbZrO₃ ending in Pb₄O₄, Zr₄O₄ at 1.9 Å, O₄ at 2.3 Å, which ranks 0.34 J/m² behind: valence offset +2.15 eV, conduction offset −0.06 eV, dipole +2.16 eV and work of separation 0.83 J/m², with a bare ionisation energy of 5.37 eV for PbZrO₃ and As–O nearest across (its joined cell's furthest atom, of O, moved 0.54 Å; less sure, for next to no gap in the joined cell and states deep in a bare slab's gap)", "another pair of endings ties with the first, in this ranking or in the potential's alone, so its values could have come first"], "bonding": "shortest distance across 1.93 Å (As–O, the film's atom first); contacts within 1.17 times their covalent radii and 0.7 Å of both atoms' shortest: As–O 2.9 per nm² at 1.93–1.97 Å, Fe–O 2.9 per nm² at 2.10–2.14 Å, As–Zr 5.8 per nm² at 2.74–3.02 Å, Fe–Zr 2.9 per nm² at 3.26–3.27 Å", "structure": {"cell_A": [[5.88, 0.0, 0.0], [0.0, 11.804, 0.0], [0.0, 0.0, 60.48]], "symbols": "Pb Pb Pb Pb O O O O O O O O Zr Zr Zr Zr O O O O Pb Pb Pb Pb O O O O O O O O Zr Zr Zr Zr O O O O Pb Pb Pb Pb O O O O O O O O Zr Zr Zr Zr O O O O Pb Pb Pb Pb O O O O O O O O Zr Zr Zr Zr O O O O Pb Pb Pb Pb O O O O O O O O Zr Zr Zr Zr O O O O Pb Pb Pb Pb O O O O O O O O Zr Zr Zr Zr O O O O As As Fe Fe As As As As Fe Fe As As As As Fe Fe As As As As Fe Fe As As As As Fe Fe As As As As Fe Fe As As As As Fe Fe As As As As Fe Fe As As As As Fe Fe As As As As Fe Fe As As As As Fe Fe As As As As Fe Fe As As As As Fe Fe As As As As Fe Fe As As As As Fe Fe As As As As Fe Fe As As As As Fe Fe As As As As Fe Fe As As", "substrate_atoms": 120, "positions_from_the_learned_potential_A": [[0.82, 1.59, 7.34], [4.79, 10.03, 7.68], [3.76, 4.32, 7.34], [1.85, 7.67, 7.68], [1.24, 9.85, 7.64], [4.61, 2.26, 7.81], [4.18, 7.85, 7.64], [1.67, 3.64, 7.81], [0.28, 0.32, 9.23], [3.23, 5.58, 9.24], [0.26, 6.09, 9.48], [3.19, 11.62, 9.47], [4.49, 7.27, 9.61], [1.43, 4.41, 9.74], [4.36, 1.49, 9.74], [1.54, 10.44, 9.61], [5.47, 9.19, 9.75], [0.03, 3.01, 10.25], [2.97, 2.89, 10.25], [2.53, 8.52, 9.75], [1.24, 1.54, 11.73], [4.63, 10.25, 11.74], [4.18, 4.36, 11.73], [1.69, 7.46, 11.74], [1.18, 10.56, 11.67], [4.71, 1.02, 11.75], [4.12, 7.15, 11.67], [1.77, 4.88, 11.75], [0.18, 2.82, 13.51], [5.7, 8.99, 13.51], [2.76, 8.72, 13.51], [3.12, 3.09, 13.51], [1.42, 4.43, 13.78], [4.46, 7.37, 13.78], [1.52, 10.34, 13.78], [4.36, 1.47, 13.78], [0.0, 5.9, 13.96], [2.94, 0.0, 13.96], [0.0, 0.0, 14.17], [2.94, 5.9, 14.17], [1.19, 1.45, 15.83], [4.69, 10.35, 15.83], [4.13, 4.45, 15.83], [1.75, 7.35, 15.83], [1.32, 9.95, 15.83], [4.56, 1.86, 15.83], [4.26, 7.76, 15.83], [1.62, 4.04, 15.83], [0.0, 0.0, 17.48], [2.94, 5.9, 17.48], [0.0, 5.9, 17.69], [2.94, 0.0, 17.69], [4.46, 7.37, 17.87], [1.42, 4.43, 17.87], [4.36, 1.47, 17.87], [1.52, 10.34, 17.87], [5.7, 8.99, 18.14], [0.18, 2.82, 18.14], [3.12, 3.09, 18.14], [2.76, 8.72, 18.14], [1.23, 1.52, 19.92], [4.65, 10.28, 19.92], [4.17, 4.38, 19.92], [1.71, 7.42, 19.92], [1.18, 10.69, 19.92], [4.7, 1.11, 19.92], [4.12, 7.01, 19.92], [1.76, 4.79, 19.92], [0.18, 2.82, 21.71], [5.7, 8.99, 21.71], [2.76, 8.72, 21.71], [3.12, 3.09, 21.71], [1.42, 4.43, 21.97], [4.46, 7.37, 21.97], [1.52, 10.34, 21.97], [4.36, 1.47, 21.97], [0.0, 5.9, 22.15], [2.94, 0.0, 22.15], [0.0, 0.0, 22.36], [2.94, 5.9, 22.36], [1.19, 1.45, 24.02], [4.69, 10.35, 24.02], [4.13, 4.45, 24.02], [1.75, 7.35, 24.02], [1.32, 9.95, 24.02], [4.56, 1.86, 24.02], [4.26, 7.76, 24.02], [1.62, 4.04, 24.02], [0.0, 0.0, 25.68], [2.94, 5.9, 25.68], [0.01, 5.91, 25.85], [2.95, 11.8, 25.87], [4.46, 7.37, 26.04], [1.41, 4.44, 26.07], [4.36, 1.48, 26.05], [1.51, 10.34, 26.06], [5.74, 8.96, 26.35], [0.13, 2.85, 26.34], [3.05, 3.04, 26.37], [2.8, 8.75, 26.36], [1.3, 1.55, 28.11], [4.53, 10.27, 28.06], [4.15, 4.37, 28.16], [1.6, 7.48, 28.11], [1.3, 10.66, 28.15], [4.66, 1.05, 28.09], [4.23, 7.03, 28.1], [1.66, 4.82, 28.15], [5.88, 2.99, 29.69], [5.74, 8.96, 29.73], [2.76, 8.67, 29.88], [2.91, 2.85, 29.69], [1.4, 4.38, 30.16], [4.43, 7.4, 30.07], [1.41, 10.3, 30.15], [4.41, 1.48, 30.05], [0.19, 6.04, 30.41], [3.17, 11.58, 30.26], [0.2, 0.15, 30.45], [3.19, 5.65, 30.32], [2.03, 7.86, 53.14], [0.8, 10.81, 53.14], [5.88, 6.99, 52.7], [2.83, 9.94, 52.7], [3.71, 6.14, 52.55], [4.99, 9.09, 52.55], [2.07, 9.23, 50.68], [0.75, 6.28, 50.68], [5.81, 8.43, 50.24], [2.89, 11.38, 50.24], [3.7, 7.58, 49.83], [5.0, 10.53, 49.83], [2.07, 10.6, 48.19], [0.75, 7.65, 48.19], [5.82, 9.79, 47.74], [2.88, 6.84, 47.74], [3.69, 8.98, 47.29], [5.01, 0.13, 47.29], [2.07, 0.15, 45.67], [0.75, 9.01, 45.67], [5.82, 11.14, 45.22], [2.88, 8.19, 45.22], [3.69, 10.33, 44.76], [5.01, 7.39, 44.76], [2.07, 7.41, 43.15], [0.75, 10.37, 43.14], [5.82, 6.6, 42.7], [2.88, 9.55, 42.69], [3.69, 11.69, 42.24], [5.01, 8.74, 42.24], [2.07, 8.76, 40.62], [0.75, 11.72, 40.62], [5.82, 7.96, 40.17], [2.88, 10.91, 40.17], [3.69, 7.14, 39.71], [5.01, 10.1, 39.71], [2.07, 10.12, 38.1], [0.75, 7.18, 38.09], [5.82, 9.31, 37.65], [2.88, 6.36, 37.65], [3.69, 8.5, 37.19], [5.01, 11.46, 37.19], [2.06, 11.49, 35.57], [0.75, 8.53, 35.59], [5.83, 10.68, 35.12], [2.86, 7.7, 35.13], [3.67, 9.86, 34.73], [5.02, 6.91, 34.68], [2.09, 6.99, 32.96], [0.83, 9.94, 33.02], [5.82, 0.21, 32.45], [2.95, 9.1, 32.69], [3.68, 11.19, 32.16], [5.06, 8.29, 32.55], [2.03, 1.95, 53.14], [0.8, 4.91, 53.14], [5.88, 1.09, 52.7], [2.83, 4.03, 52.7], [3.71, 0.24, 52.55], [4.99, 3.19, 52.55], [2.07, 3.32, 50.68], [0.75, 0.38, 50.68], [5.81, 2.53, 50.24], [2.89, 5.47, 50.24], [3.7, 1.68, 49.83], [5.0, 4.63, 49.83], [2.07, 4.69, 48.19], [0.75, 1.75, 48.19], [5.82, 3.89, 47.74], [2.88, 0.93, 47.74], [3.69, 3.07, 47.29], [5.01, 6.03, 47.29], [2.07, 6.05, 45.67], [0.75, 3.11, 45.67], [5.82, 5.24, 45.22], [2.88, 2.29, 45.22], [3.69, 4.43, 44.76], [5.01, 1.49, 44.76], [2.07, 1.51, 43.15], [0.75, 4.47, 43.14], [5.82, 0.7, 42.7], [2.88, 3.65, 42.69], [3.69, 5.79, 42.24], [5.01, 2.84, 42.24], [2.07, 2.86, 40.62], [0.75, 5.82, 40.62], [5.82, 2.05, 40.17], [2.88, 5.0, 40.17], [3.69, 1.24, 39.71], [5.01, 4.2, 39.71], [2.07, 4.22, 38.1], [0.75, 1.28, 38.09], [5.82, 3.41, 37.65], [2.88, 0.46, 37.65], [3.69, 2.6, 37.19], [5.01, 5.56, 37.19], [2.06, 5.59, 35.58], [0.75, 2.63, 35.59], [5.83, 4.78, 35.12], [2.86, 1.8, 35.13], [3.67, 3.96, 34.74], [5.01, 1.0, 34.67], [2.08, 1.1, 32.94], [0.83, 4.04, 33.02], [5.83, 6.11, 32.44], [2.95, 3.2, 32.72], [3.69, 5.28, 32.17], [5.04, 2.4, 32.52]], "relaxed_positions_A": [[0.82, 1.59, 7.34], [4.79, 10.03, 7.68], [3.76, 4.32, 7.34], [1.85, 7.67, 7.68], [1.24, 9.85, 7.64], [4.61, 2.26, 7.81], [4.18, 7.85, 7.64], [1.67, 3.64, 7.81], [0.28, 0.32, 9.23], [3.23, 5.58, 9.24], [0.26, 6.09, 9.48], [3.19, 11.62, 9.47], [4.49, 7.27, 9.61], [1.43, 4.41, 9.74], [4.36, 1.49, 9.74], [1.54, 10.44, 9.61], [5.47, 9.19, 9.75], [0.03, 3.01, 10.25], [2.97, 2.89, 10.25], [2.53, 8.52, 9.75], [1.24, 1.54, 11.73], [4.63, 10.25, 11.74], [4.18, 4.36, 11.73], [1.69, 7.46, 11.74], [1.18, 10.56, 11.67], [4.71, 1.02, 11.75], [4.12, 7.15, 11.67], [1.77, 4.88, 11.75], [0.18, 2.82, 13.51], [5.7, 8.99, 13.51], [2.76, 8.72, 13.51], [3.12, 3.09, 13.51], [1.42, 4.43, 13.78], [4.46, 7.37, 13.78], [1.52, 10.34, 13.78], [4.36, 1.47, 13.78], [0.0, 5.9, 13.96], [2.94, 0.0, 13.96], [0.0, 0.0, 14.17], [2.94, 5.9, 14.17], [1.19, 1.45, 15.83], [4.69, 10.35, 15.83], [4.13, 4.45, 15.83], [1.75, 7.35, 15.83], [1.32, 9.95, 15.83], [4.56, 1.86, 15.83], [4.26, 7.76, 15.83], [1.62, 4.04, 15.83], [0.0, 0.0, 17.48], [2.94, 5.9, 17.48], [0.0, 5.9, 17.69], [2.94, 0.0, 17.69], [4.46, 7.37, 17.87], [1.42, 4.43, 17.87], [4.36, 1.47, 17.87], [1.52, 10.34, 17.87], [5.7, 8.99, 18.14], [0.18, 2.82, 18.14], [3.12, 3.09, 18.14], [2.76, 8.72, 18.14], [1.23, 1.52, 19.92], [4.65, 10.28, 19.92], [4.17, 4.38, 19.92], [1.71, 7.42, 19.92], [1.18, 10.69, 19.92], [4.7, 1.11, 19.92], [4.12, 7.01, 19.92], [1.76, 4.79, 19.92], [0.18, 2.82, 21.71], [5.7, 8.99, 21.71], [2.76, 8.72, 21.71], [3.12, 3.09, 21.71], [1.42, 4.43, 21.97], [4.46, 7.37, 21.97], [1.52, 10.34, 21.97], [4.36, 1.47, 21.97], [0.0, 5.9, 22.15], [2.94, 0.0, 22.15], [0.0, 0.0, 22.36], [2.94, 5.9, 22.36], [1.19, 1.45, 24.02], [4.69, 10.35, 24.02], [4.13, 4.45, 24.02], [1.75, 7.35, 24.02], [1.32, 9.95, 24.02], [4.56, 1.86, 24.02], [4.26, 7.76, 24.02], [1.62, 4.04, 24.02], [0.0, 0.0, 25.68], [2.94, 5.9, 25.68], [0.01, 5.9, 25.78], [2.95, 11.79, 25.84], [4.47, 7.36, 26.04], [1.4, 4.44, 26.07], [4.36, 1.46, 26.05], [1.5, 10.35, 26.07], [5.76, 8.95, 26.37], [0.12, 2.86, 26.35], [3.05, 3.04, 26.35], [2.83, 8.77, 26.38], [1.33, 1.56, 28.13], [4.39, 10.21, 28.11], [4.18, 4.32, 28.14], [1.58, 7.5, 28.1], [1.41, 10.71, 28.15], [4.62, 1.05, 28.1], [4.3, 6.95, 28.09], [1.65, 4.81, 28.15], [5.9, 2.97, 29.73], [5.81, 8.91, 29.71], [2.86, 8.74, 29.64], [2.93, 2.85, 29.64], [1.41, 4.4, 30.14], [4.46, 7.38, 30.04], [1.41, 10.31, 30.13], [4.43, 1.47, 30.06], [0.18, 6.02, 30.43], [3.17, 11.58, 30.34], [0.19, 0.12, 30.47], [3.17, 5.68, 30.39], [1.99, 7.9, 53.22], [0.76, 10.85, 53.22], [5.84, 7.03, 52.78], [2.79, 9.98, 52.78], [3.67, 6.18, 52.63], [4.96, 9.13, 52.63], [2.03, 9.27, 50.76], [0.71, 6.32, 50.76], [5.77, 8.47, 50.32], [2.85, 11.42, 50.32], [3.66, 7.62, 49.91], [4.96, 10.58, 49.91], [2.03, 10.64, 48.28], [0.71, 7.7, 48.27], [5.78, 9.83, 47.83], [2.84, 6.88, 47.82], [3.65, 9.02, 47.37], [4.97, 0.17, 47.37], [2.03, 0.19, 45.75], [0.71, 9.05, 45.75], [5.78, 11.19, 45.3], [2.84, 8.23, 45.3], [3.65, 10.37, 44.84], [4.97, 7.43, 44.84], [2.03, 7.45, 43.23], [0.71, 10.41, 43.23], [5.78, 6.64, 42.78], [2.84, 9.59, 42.78], [3.65, 11.73, 42.32], [4.97, 8.79, 42.32], [2.03, 8.81, 40.7], [0.71, 11.77, 40.7], [5.78, 8.0, 40.25], [2.84, 10.95, 40.25], [3.65, 7.19, 39.8], [4.97, 10.14, 39.8], [2.03, 10.16, 38.18], [0.71, 7.22, 38.18], [5.78, 9.36, 37.73], [2.84, 6.4, 37.73], [3.65, 8.54, 37.27], [4.97, 11.5, 37.27], [2.01, 11.55, 35.66], [0.7, 8.59, 35.65], [5.79, 10.73, 35.2], [2.82, 7.75, 35.2], [3.63, 9.93, 34.82], [4.96, 6.95, 34.74], [2.03, 7.06, 33.01], [0.78, 10.01, 33.07], [5.78, 0.27, 32.54], [2.91, 9.16, 32.8], [3.64, 11.25, 32.23], [4.96, 8.37, 32.55], [1.99, 2.0, 53.22], [0.76, 4.95, 53.22], [5.84, 1.13, 52.78], [2.79, 4.08, 52.78], [3.67, 0.28, 52.63], [4.96, 3.23, 52.63], [2.03, 3.37, 50.76], [0.71, 0.42, 50.76], [5.77, 2.57, 50.32], [2.85, 5.52, 50.32], [3.66, 1.72, 49.91], [4.96, 4.67, 49.91], [2.03, 4.74, 48.28], [0.71, 1.79, 48.27], [5.78, 3.93, 47.83], [2.84, 0.98, 47.82], [3.65, 3.12, 47.37], [4.97, 6.07, 47.37], [2.03, 6.09, 45.75], [0.71, 3.15, 45.75], [5.78, 5.29, 45.3], [2.84, 2.33, 45.3], [3.65, 4.47, 44.84], [4.97, 1.53, 44.84], [2.03, 1.55, 43.23], [0.71, 4.51, 43.23], [5.78, 0.74, 42.78], [2.84, 3.69, 42.78], [3.65, 5.83, 42.32], [4.97, 2.89, 42.32], [2.03, 2.91, 40.7], [0.71, 5.87, 40.7], [5.78, 2.1, 40.25], [2.84, 5.05, 40.25], [3.65, 1.28, 39.8], [4.97, 4.24, 39.8], [2.03, 4.26, 38.18], [0.71, 1.32, 38.18], [5.78, 3.45, 37.73], [2.84, 0.5, 37.73], [3.65, 2.64, 37.27], [4.97, 5.6, 37.27], [2.01, 5.65, 35.66], [0.7, 2.69, 35.65], [5.79, 4.83, 35.2], [2.82, 1.84, 35.2], [3.63, 4.02, 34.82], [4.96, 1.05, 34.74], [2.03, 1.16, 33.0], [0.78, 4.11, 33.07], [5.78, 6.18, 32.54], [2.91, 3.26, 32.8], [3.64, 5.35, 32.24], [4.97, 2.47, 32.55]], "largest_force_eV_per_A": 0.023}, "notes_on_the_results": {"warnings": ["The slab of FeAs₂ carries a field, by which its levels are put 0.14 eV lower at the interface than in its middle. The values are less sure for that.", "Alone, the slab of FeAs₂ has states deep in its gap, as a face that isn't fully reconstructed does. Its bare levels, the dipole and the work may therefore be far from a real surface's, and so may the line-up where the crystals hardly bond.", "The joined cell has next to no gap in r²SCAN, so the offsets depend on how the states there are filled."]}, "run_times": ["structure search with the learned potential PET-MAD and D3 (228 atoms): 786 s on 16 vCPUs (AMD EPYC).", "r²SCAN+rVV10 potentials and edges of a bulk crystal in our DFT code, 2 runs (6 to 40 atoms): 11 to 16 s each on 16 vCPUs (AMD EPYC, Intel Xeon).", "HSE06 band edges of a bulk crystal in our DFT code (40 atoms): 50 s on 60 vCPUs (AMD EPYC).", "HSE06 band edges of a bulk crystal in our DFT code (6 atoms): 8 s on 16 vCPUs (AMD EPYC).", "r²SCAN+rVV10 relaxation of a slab in our DFT code, 7 runs (108 to 228 atoms): 151 to 3,231 s each on 16 vCPUs (AMD EPYC, Intel Xeon).", "r²SCAN+rVV10 single point of a slab in our DFT code, 7 runs (108 to 228 atoms): 57 to 596 s each on 16 vCPUs (AMD EPYC)."]}